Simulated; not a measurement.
{"subject": "Segregation of Ga to the Σ5 (001) twist boundary of Mo (bcc)", "series": ["Guests at the Σ5 (001) twist boundary of Mo (bcc), in which the guest changes", "Ga at the grain boundaries of Mo (bcc), in which the boundary changes", "Ga at the Σ5 (001) twist boundary of bcc metals, in which the host changes"], "method": "Plane-wave PAW r²SCAN, at a cutoff of 450 eV, with no spin–orbit coupling, zero-point energy or entropy. The periodic cell has 164 sites and one guest for every 0.99 nm² of the boundary, 10.0 Å from its images. Its size is fixed, and its second boundary, whose atoms are held, is 13.1 Å away. The learned potential PET-MAD proposed forms at the boundary from 29 starts. r²SCAN relaxed 7 of those forms, mostly the likeliest to be lowest. The perfect crystal, in a cell of 128 sites, was searched likewise. The starts had the guest both on sites and in holes, and an atom that it replaces goes to the perfect crystal. The boundary has more symmetry than the whole cell, so some of the forms that were relaxed may be near copies. Only the lowest of any that match is listed. A guest beside a vacancy wasn't tried, and a large one may lie lower there. Relaxations ran to 0.015 eV/Å, looser than the program's default, on 4 k-points with a Gaussian smearing of 0.25 eV. Each energy is a single point on 22 k-points, at a smearing of 0.15 eV, with a search for lower electronic states, extrapolated to no smearing. In those the program solves a few k-points and interpolates to the rest, which isn't its default, and the search's trials take a coarser mesh. The other cells' meshes are about as dense. The other methods are such single points on r²SCAN's lowest structures, scaled to their own volume of Mo: PBEsol (300 eV, lengths × 0.9932) and RPBE (300 eV, lengths × 1.008). Neighbours are an element's atoms up to 1.25 times as far as its nearest. A segregation energy is a form's energy less that of the guest's lowest form in the perfect crystal, so a negative one means that the boundary binds it. Whether the guest would dissolve or precipitate isn't tested.", "known_errors": "In our tests on 14 cases in metals, twice the area moved the lowest segregation energy by 0.04 eV on average (6% of the mean size, and at most 0.20 eV), and the change in the work of separation by 0.05 eV on average (5% of the mean size, and at most 0.39 eV). Harder searches on other potentials found a form over 0.05 eV lower, in the bulk or at the boundary, in none of 40 random cases, and on the faces in 1 of 40.", "lab_check": "This sort missed its lab check, of segregation energies in metals. Differences between guests' enthalpies in one metal were off by 0.43 eV, or 139% of their measured size. The median of three of our higher-energy boundaries stood for a polycrystal. Ours is the lowest site's energy at 0 K, while a measurement is made hot, and averages over many sites.", "clean_boundary": {"method": "r²SCAN", "crystal": "bcc", "sigma": 5, "disorientation_deg": 36.87, "energy_J_m2": 2.285, "excess_volume_A": 0.18, "work_of_separation_J_m2": 4.71, "roomiest_hole_radius_A": 2.09, "roomiest_hole_radius_in_the_bulk_A": 1.76, "repeat_in_coincidence_cells": 1, "found_by": "A search of 1,030 trials on interatomic potentials, ranked by the learned PET-MAD, varied the grains' slide, the boundary's number of atoms and its repeat, at the crystal's composition. r²SCAN relaxed the lowest candidates, and this is the lowest of those that ended soundly, or the simplest that ties with it. Another form lies within 3% of its energy."}, "in_the_perfect_crystal": [{"form": "in place of Mo", "r²SCAN": {"site_without_the_guest": {"neighbours": "14 Mo at a mean 2.91 Å", "Voronoi_volume_A3": 15.6}, "guest_to_neighbours_A": {"Mo": [2.76, 2.76, 2.76, 2.76, 2.76, 2.76, 2.76, 2.76, 3.11, 3.11, 3.11, 3.11, 3.11, 3.11]}, "guest_Voronoi_volume_A3": 15.9, "largest_move_of_the_host_A": 0.04, "guest_Bader_charge_e": -0.21}}], "at_the_boundary": [{"form": "in place of Mo, 0.4 Å from the plane", "r²SCAN": {"site_without_the_guest": {"neighbours": "10 Mo at a mean 2.78 Å", "Voronoi_volume_A3": 15.8}, "guest_to_neighbours_A": {"Mo": [2.57, 2.58, 2.66, 2.66, 2.71, 2.78, 2.85, 2.86, 2.89, 2.96]}, "guest_Voronoi_volume_A3": 15.7, "largest_move_of_the_host_A": 0.11, "guest_Bader_charge_e": -0.36, "segregation_energy_eV": -0.61}}, {"form": "in place of Mo, 1.9 Å from the plane", "r²SCAN": {"site_without_the_guest": {"neighbours": "11 Mo at a mean 2.83 Å", "Voronoi_volume_A3": 15.9}, "guest_to_neighbours_A": {"Mo": [2.56, 2.61, 2.69, 2.72, 2.8, 2.82, 2.88, 2.98, 3.01, 3.02, 3.06, 3.07]}, "guest_Voronoi_volume_A3": 16.3, "largest_move_of_the_host_A": 0.32, "guest_Bader_charge_e": -0.31, "segregation_energy_eV": -0.47}}, {"form": "in place of Mo, 1.9 Å from the plane (the tightest site)", "r²SCAN": {"site_without_the_guest": {"neighbours": "13 Mo at a mean 2.87 Å", "Voronoi_volume_A3": 15.3}, "guest_to_neighbours_A": {"Mo": [2.68, 2.68, 2.69, 2.69, 2.71, 2.71, 2.72, 2.73, 2.94, 3.01, 3.02]}, "guest_Voronoi_volume_A3": 15.3, "largest_move_of_the_host_A": 0.22, "guest_Bader_charge_e": -0.36, "segregation_energy_eV": -0.35}}, {"form": "in place of Mo, on the plane (the roomiest site)", "r²SCAN": {"site_without_the_guest": {"neighbours": "12 Mo at a mean 2.93 Å", "Voronoi_volume_A3": 17.3}, "guest_to_neighbours_A": {"Mo": [2.67, 2.67, 2.82, 2.82, 2.85, 2.86, 2.9, 2.91, 3.01, 3.02, 3.26, 3.27]}, "guest_Voronoi_volume_A3": 17.3, "largest_move_of_the_host_A": 0.17, "guest_Bader_charge_e": -0.21, "segregation_energy_eV": -0.24}}], "lowest_form": {"segregation_energy_eV": {"r²SCAN": -0.61, "PBEsol": -0.51, "RPBE": -0.51}, "agreement": "The methods agree on the sign. In r²SCAN, PBEsol and RPBE the boundary binds the guest. They span 0.10 eV, or 16% of the largest."}, "cohesion": {"method": "The cell is parted at the weakest cut that was found for the clean boundary (others may be as weak) by 13 Å of vacuum, with a dipole correction, and relaxed. The change in the work of separation is the guest's energy on the faces less that in its lowest form at the boundary (Rice and Wang's measure), so a positive one strengthens it and a negative one embrittles it. This is ideal brittle parting, with no plasticity, and it matters only as far as the guest gathers there. r²SCAN relaxed 5 of the potential's forms on the faces.", "lab_check": "This sort passed its lab check, of the sign of a guest's effect on cohesion in metals. Most of those measurements are loose, and the size of the change is unchecked.", "doubts": ["Some of these results are doubtful; see the notes after them."], "with_the_guest_in_its_lowest_form_on_or_just_under_either_face": {"form": "added, in the outermost plane of a face", "r²SCAN": {"guest_to_neighbours_A": {"Mo": [2.64, 2.66, 2.66, 2.67, 2.88, 3.05]}, "largest_move_of_the_host_A": 0.49, "guest_Bader_charge_e": -0.39, "change_in_work_function_eV": 0.17, "segregation_energy_eV": -1.65}, "change_in_work_of_separation_eV_per_guest": {"r²SCAN": -1.04, "PBEsol": -1.1, "RPBE": -1.05}, "at_this_coverage": {"r²SCAN": {"J_m2": -0.17, "percent_of_the_clean_work": -3.6}}, "agreement": "The methods agree on the sign. In r²SCAN, PBEsol and RPBE it lowers the work of separation of the boundary. They span 0.06 eV, or 5% of the largest."}, "with_the_guest_left_where_that_cut_finds_it": {"form": "in place of Mo, 1.4 Å beneath the outermost plane of a face, though open to the vacuum", "r²SCAN": {"site_without_the_guest": {"neighbours": "5 Mo at a mean 2.67 Å"}, "guest_to_neighbours_A": {"Mo": [2.7, 2.7, 2.7, 2.7, 3.04, 3.2, 3.2, 3.2, 3.2]}, "largest_move_of_the_host_A": 0.49, "guest_Bader_charge_e": -0.36, "change_in_work_function_eV": 0.02, "segregation_energy_eV": -1.59}, "change_in_work_of_separation_eV_per_guest": {"r²SCAN": -0.98, "PBEsol": -1.04, "RPBE": -1.0}, "at_this_coverage": {"r²SCAN": {"J_m2": -0.16, "percent_of_the_clean_work": -3.4}}, "agreement": "The methods agree on the sign. In r²SCAN, PBEsol and RPBE it lowers the work of this parting, which isn't the easiest. They span 0.06 eV, or 6% of the largest."}, "notes_on_the_results": {"doubts": ["The host's moves on the faces count from a stored cell, which moves by up to 0.5 Å with no guest."]}}, "structure": {"about": "The lowest form at the boundary, relaxed in r²SCAN, in Å, from the guest outwards. The boundary is normal to z.", "cell": [[9.964, 0.0, 0.0], [0.0, 9.964, 0.0], [-1.984, 1.984, 26.197]], "atoms": "Ga 0.00 0.00 0.00; Mo 0.43 0.78 2.41; Mo 1.03 -1.95 -1.33; Mo -2.23 -0.64 -1.30; Mo -1.83 1.75 0.82; Mo 1.89 1.19 -1.53; Mo -1.16 -2.53 0.04; Mo 2.80 -0.38 0.40; Mo -0.98 2.24 -1.48; Mo 1.00 2.67 0.48; Mo -0.11 0.15 -2.95; Mo 1.23 -2.14 2.17; Mo -2.48 -0.43 2.18; Mo -0.62 -1.30 3.84; Mo -1.11 -2.77 -2.97; Mo 2.87 -0.81 -3.00; Mo 3.32 1.60 2.36; Mo -0.61 3.68 2.35; Mo -1.67 -3.39 2.34; Mo -3.10 1.18 -2.97; Mo 0.91 3.18 -2.99; Mo 0.64 -4.34 0.82; Mo -4.35 0.64 0.81; Mo -1.64 1.68 3.84; Mo 2.38 -0.32 3.84; Mo 3.83 2.44 0.04; Mo 3.11 -3.22 0.81; Mo -4.06 -2.17 0.40; Mo 1.37 2.70 3.84; Mo 0.88 -1.81 -4.52; Mo 4.77 0.11 -1.49; Mo -2.10 -0.80 -4.52; Mo 3.97 -2.74 -1.50; Mo -0.22 -4.86 -1.48; Mo 1.88 1.19 -4.57; Mo -3.08 -3.78 -1.49; Mo -3.93 3.02 -1.28; Mo 4.36 -1.29 2.37; Mo -2.21 4.62 0.48; Mo -3.73 2.82 2.16; Mo -1.10 2.18 -4.55; Mo 1.88 -3.80 -2.98; Mo 2.71 4.33 -1.28; Mo -4.07 -1.81 -2.98; Mo 3.89 2.22 -2.96; Mo 0.39 0.70 5.43; Mo -2.12 4.18 -2.97; Mo 2.53 4.52 2.15; Mo -3.61 -2.27 3.84; Mo 0.42 -4.28 3.82; Mo -2.59 -0.30 5.39; Mo -4.56 0.70 3.83; Mo 1.37 -2.29 5.38; Mo 3.33 -3.29 3.82; Mo -0.11 0.19 -6.10; Mo -1.61 -3.29 5.42; Mo -2.60 4.66 3.84; Mo -0.61 3.68 5.43; Mo 3.87 -2.80 -4.56; Mo 3.37 1.69 5.43; Mo -4.54 -4.18 2.36; Mo -0.12 -4.79 -4.56; Mo 4.87 0.19 -4.56; Mo -3.10 -3.79 -4.56; Mo 2.88 4.18 -4.52; Mo 2.88 -0.80 -6.13; Mo -1.11 -2.80 -6.12; Mo -4.09 3.17 -4.51; Mo 4.36 3.68 3.84; Mo -3.10 1.19 -6.11; Mo 0.89 3.18 -6.12; Mo 4.93 4.93 0.04; Mo -3.61 2.69 5.38; Mo 4.37 -1.30 5.43; Mo -0.61 -1.30 6.98; Mo -1.61 1.69 6.98; Mo 2.38 -0.31 6.99; Mo 1.88 -3.79 -6.11; Mo 4.87 -4.83 -2.96; Mo 2.39 4.68 5.38; Mo 3.87 2.19 -6.11; Mo -4.09 -1.80 -6.11; Mo 1.38 2.69 6.98; Mo -2.11 4.18 -6.12; Mo 0.89 -1.80 -7.67; Mo -2.10 -0.80 -7.67; Mo 1.88 1.20 -7.72; Mo -1.11 2.19 -7.68; Mo -3.60 -2.29 6.98; Mo 0.39 -4.29 6.98; Mo -4.60 -4.28 5.41; Mo -4.59 0.70 6.98; Mo 3.37 -3.29 6.97; Mo 0.39 0.69 8.55; Mo -2.60 4.68 6.99; Mo -2.60 -0.30 8.54; Mo 1.38 -2.30 8.53; Mo 4.37 3.68 6.98; Mo 3.87 -2.80 -7.68; Mo -0.11 -4.80 -7.72; Mo 4.87 0.18 -7.72; Mo -3.11 -3.78 -7.72; Mo 4.87 -4.79 -6.11; Mo 2.88 4.18 -7.67; Mo -0.09 0.19 -9.25; Mo -4.10 3.18 -7.66; Mo -1.61 -3.29 8.58; Mo -0.60 3.68 8.59; Mo 3.37 1.69 8.58; Mo -3.60 2.69 8.53; Mo 2.88 -0.76 -9.27; Mo -1.12 -2.83 -9.26; Mo 0.88 3.18 -9.26; Mo -3.12 1.20 -9.25; Mo 2.38 4.68 8.54; Mo 1.86 -3.79 -9.25; Mo -0.60 -1.33 10.12; Mo 3.87 2.15 -9.26; Mo -4.10 -1.80 -9.25; Mo -5.58 -1.30 8.59; Mo -1.61 1.71 10.11; Mo -2.10 4.22 -9.27; Mo 2.42 -0.30 10.14; Mo 1.39 2.68 10.12; Mo -4.60 -4.29 8.54; Mo 0.88 -1.80 -10.72; Mo -2.00 -0.73 -10.74; Mo -3.60 -2.30 10.12; Mo -1.22 2.12 -10.74; Mo 3.37 -3.28 10.11; Mo 1.73 1.34 -10.94; Mo -4.63 0.68 10.13; Mo -2.56 4.68 10.13; Mo 4.89 -4.79 -9.25; Mo 0.35 5.67 10.13; Mo 0.32 0.58 11.61; Mo 3.77 -2.86 -10.74; Mo -2.53 -0.20 11.61; Mo 1.39 -2.30 11.59; Mo -4.10 3.19 -10.72; Mo -3.26 -3.64 -10.94; Mo 0.04 -4.94 -10.94; Mo 5.02 0.04 -10.94; Mo -5.59 3.66 10.12; Mo -0.46 3.53 11.80; Mo -1.76 -3.15 11.81; Mo 3.23 1.84 11.81; Mo -3.60 2.68 11.59; Mo 2.98 -5.72 -10.74; Mo 2.81 -0.55 -12.28; Mo -0.04 -0.22 -12.67; Mo -1.05 -3.04 -12.27; Mo 2.45 4.78 11.61; Mo 3.93 1.94 -12.27; Mo -5.44 -1.46 11.80; Mo -3.18 1.61 -12.67; Mo 1.80 -3.37 -12.67; Mo -0.37 2.63 -13.05; Mo -2.85 -1.24 -13.06; Mo -2.17 -5.54 -12.28; Mo -4.66 5.57 11.61; Mo 2.13 3.74 -13.06; Mo 4.61 -2.35 -13.05; Mo 4.94 -5.21 -12.67"}, "run_times": ["relaxations with the learned potential PET-MAD, which propose the guest's sites, 3 runs (128 to 164 atoms): 129 to 174 s each on 16 vCPUs (AMD EPYC, Intel Xeon).", "r²SCAN relaxation, 4 runs (128 to 129 atoms): 177 to 337 s each on 8 vCPUs (AMD EPYC, Intel Xeon).", "r²SCAN single point, with a search for lower electronic states, in the DFT code, 9 runs (128 to 164 atoms): 340 to 2,998 s each on 16 vCPUs (AMD EPYC, Intel Xeon).", "PBEsol stresses of the perfect crystal, for its lattice, in the DFT code (1 atoms): 5 s on 16 vCPUs (AMD EPYC).", "PBEsol single point, with a search for lower electronic states, in the DFT code, 3 runs (128 to 164 atoms): 144 to 467 s each on 16 vCPUs (AMD EPYC, Intel Xeon).", "RPBE stresses of the perfect crystal, for its lattice, in the DFT code (1 atoms): 4 s on 16 vCPUs (AMD EPYC).", "RPBE single point, with a search for lower electronic states, in the DFT code, 3 runs (128 to 164 atoms): 100 to 420 s each on 16 vCPUs (AMD EPYC, Intel Xeon).", "r²SCAN relaxation, 17 runs (164 to 165 atoms): 348 to 1,603 s each on 16 vCPUs (AMD EPYC, AMD EPYC 9755, Intel Xeon, Intel Xeon 6975P-C).", "PBEsol single point, with a search for lower electronic states, in the DFT code, 2 runs (164 atoms): 26 to 29 s each on one H200.", "RPBE single point, with a search for lower electronic states, in the DFT code, 2 runs (164 atoms): 26 to 32 s each on one H200.", "r²SCAN relaxation (164 atoms): 37 s on one H200.", "r²SCAN single point, with a search for lower electronic states, in the DFT code (164 atoms): 82 s on one H200.", "r²SCAN single point, with a search for lower electronic states, in the DFT code, 3 runs (164 to 165 atoms): 98 to 100 s each on one H100.", "PBEsol single point, with a search for lower electronic states, in the DFT code, 2 runs (164 to 165 atoms): 33 to 40 s each on one H100.", "RPBE single point, with a search for lower electronic states, in the DFT code, 2 runs (164 to 165 atoms): 36 to 42 s each on one H100."]}